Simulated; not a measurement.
{"material": "P6/mmm TaB₂(10-11) on Pnma NdRhO₃(100)", "family": "metals on semiconductors and insulators", "design": {"substrate": "NdRhO3", "film": "TaB2", "fit": 1}, "method": "One abrupt interface between two stoichiometric slabs in vacuum, at 0 K, with the film strained to the substrate. Indices are on the axes of each space group's standard setting. Each crystal was relaxed beforehand in r²SCAN+rVV10 in VASP. The learned potential PET-MAD ranked its faces and endings, and with D3 chose the arrangement, and but for magnetic metals and some other magnets set the film's thinning and inner displacements and each slab's far face, which DFT holds as they are. r²SCAN+rVV10 in our DFT code (PAW, 480 eV, dipole correction) relaxed up to 6 Å on each side of the interface, and the same atoms of each slab alone, for up to three pairs of endings. The values are those of the pair with the highest work of separation less the cost of its two cuts, which is the potential's less what the bare slabs gain in DFT. Band edges are those of the unstrained bulk crystals in HSE06, plus any spin–orbit shift from r²SCAN in VASP, lined up by the atoms' potentials in each slab's middle, and followed to the interface along any field there.", "check_against_measurements": {"summary": "The barriers were compared with published measurements on 249 pairs, whatever face was measured and with a pair's two barriers related by its measured gap, and were 0.45 eV off for electrons and 0.53 for holes (root mean square), with the largest misses on wide gaps. Their differences between two substrates under one metal beat predicting none, though for electrons only narrowly without the gaps of over 5 eV, but those between two metals on one substrate didn't: they were 0.44 eV off against 0.38, though 70% of those measured at 0.2 eV or more had the right sign. The works were compared with those of 62 pairs, mostly from liquid drops on ceramics or glass and then raised by 28% (the median by which the solid metals' calculated surface energies exceed their liquids' measured surface tensions), and were 0.76 J/m² too high on average, most of all on nitrides, SiC and diamond, and their differences were worse than predicting none (1.04 against 0.54 J/m²). The dipole is unchecked. Where two metals' barriers were calculated to differ by 0.65 eV or more, the measured difference was typically a third of that, so a ranking of metals is the calculation's, and may not hold in real contacts. The 25 electron barriers that were calculated at 0.6 eV or less, with 1.5 eV or more for holes, were 0.5 eV too low on average. About a fifth of the library was added after this comparison: most of its magnets, ordered alloys and semimetals, every crystal of over 24 atoms, and those with Pr, Nd or a noble gas. Eleven electron barriers with those metals, seven of them Cr's, were then 0.77 eV off, or 0.43 without Cr on BN, which was 2.2 eV too low. Three more were stopped unfinished.", "properties": {"electron barrier": {"bar": "missed, with an error in a change of substrate of 0.63 eV, against a bar of 0.40 and 1.31 for predicting no change", "least_change_taken_as_resolved": "0.65 eV"}, "hole barrier": {"bar": "missed, with an error in a change of substrate of 0.80 eV, against a bar of 0.40 and 1.71 for predicting no change", "least_change_taken_as_resolved": "0.8 eV"}}, "failed": {"a barrier's change between two metals on one substrate": "an error of 0.44 eV, against a bar of 0.40 and 0.38 for predicting no change", "work of separation": "an error in a change of 1.04 J/m², against a bar of 0.45 and 0.54 for predicting no change"}}, "known_limit": "Against measurements of liquid metals on crystals with a gap, this method's works of separation did worse than predicting no change. They are those of ideal, clean faces, and can be many times the measured ones, above all on diamond, SiC and nitrides.", "warnings": ["The 4f electrons of Nd are held in the core, as for a trivalent atom, by pslibrary's PAW files with an added f projector that was set by agreement with VASP.", "In real NdRhO₃, 4f levels can lie inside this gap, which may then be narrower, and neither code has them.", "Nothing tests how far the two crystals would react in time, or whether this interface could be grown. Other faces, endings or oxygen contents can give very different values."], "caution": "Some of these results are doubtful; see the notes after them.", "substrate": {"formula": "NdRhO3", "space_group": "Pnma", "lattice_lengths_A": [5.823, 7.769, 5.342], "face": "(100)", "cells_in_the_ending": 1, "outer_planes_before_relaxing": "O₂, NdO at 0.8 Å, Rh₂O at 1.2 Å, Nd at 1.6 Å", "on_the_relaxed_bare_face": "each element's outermost atom lies at a depth of 0.0 Å for O, 0.6 Å for Nd and 1.1 Å for Rh", "hse06_gap_eV": 2.26, "r2scan_rvv10_gap_without_spin_orbit_coupling_eV": 0.92, "spin_orbit_coupling_included": true, "bare_ionisation_energy_eV": 5.63, "bare_electron_affinity_eV": 3.37}, "film": {"formula": "TaB2", "space_group": "P6/mmm", "lattice_lengths_A": [3.082, 3.082, 3.31], "face": "(10-11)", "cells_in_the_ending": 1, "outer_planes_before_relaxing": "B, Ta at 0.3 Å, B at 0.7 Å, B at 2.1 Å", "on_the_relaxed_bare_face": "each element's outermost atom lies at a depth of 0.0 Å for B and 0.4 Å for Ta", "note": "The lattice lengths are the unstrained crystal's, and the bare levels the strained film's.", "bare_work_function_eV": 4.54}, "fit": "6 cells of TaB₂(10-11) on 2 of NdRhO₃(100), with [2-1-1-3] along [01-1], in 83.0 Å² and 268 atoms; the film is strained by +4.3% and +1.2% in the plane and −0.6% along its normal", "values": {"electron_barrier_eV": 1.03, "hole_barrier_eV": 1.24, "work_of_separation_J_per_m2": 2.87, "shortest_distance_across_A": 1.42, "interface_dipole_eV": 0.14}, "standard_errors": {}, "definitions": {"electron_barrier_eV": "The substrate's conduction edge less the Fermi level.", "hole_barrier_eV": "The Fermi level less the substrate's valence edge.", "work_of_separation_J_per_m2": "The energy to part the interface into two relaxed slabs, with the film still strained.", "shortest_distance_across_A": "The shortest distance between an atom of the substrate and one of the film.", "interface_dipole_eV": "How far joining raises the film's levels against the substrate's, from where a common vacuum level puts them."}, "search": ["the learned potential PET-MAD, with D3's dispersion, relaxed 48 placings of 2 pairs of endings, and has a work of separation of 3.15 J/m² for this one", "NdRhO₃ ends, before relaxing and in one cell of its face, in O₂, NdO at 0.8 Å, Rh₂O at 1.2 Å, Nd at 1.6 Å", "TaB₂ ends, before relaxing and in one cell of its face, in B, Ta at 0.3 Å, B at 0.7 Å, B at 2.1 Å", "the potential has no spin, and was given La in place of Nd"], "other_endings": ["in the same DFT with NdRhO₃ ending in O, O at 0.6 Å, NdO at 1.4 Å, Rh₂O at 1.8 Å (the cut goes through a plane of O₂, and leaves it partly filled, with O), which ranks 0.10 J/m² behind: electron barrier 0.99 eV, hole barrier 1.28 eV, dipole −0.55 eV and work of separation 2.91 J/m², with a bare ionisation energy of 6.37 eV for NdRhO₃ and B–O nearest across (its joined cell's furthest atom, of O, moved 2.18 Å; less sure, for a rearranged joined cell, a rearranged bare slab and the start of a reaction or of mixing)"], "bonding": "shortest distance across 1.42 Å (B–O, the film's atom first); contacts within 1.17 times their covalent radii and 0.7 Å of both atoms' shortest: B–O 2.4 per nm² at 1.42–1.46 Å, Ta–O 6.0 per nm² at 1.94–2.20 Å, B–Rh 3.6 per nm² at 2.09–2.19 Å, Ta–Rh 3.6 per nm² at 2.61–2.85 Å, B–Nd 3.6 per nm² at 2.68–3.03 Å", "structure": {"cell_A": [[5.342, 7.769, 0.0], [-5.342, 7.769, 0.0], [0.0, 0.0, 50.4]], "symbols": "O O Nd O Rh Rh O Nd O O O O Nd O Rh Rh O Nd O O O O Nd O Rh Rh O Nd O O O O Nd O Rh Rh O Nd O O O O Nd O Rh Rh O Nd O O O O Nd O Rh Rh O Nd O O O O Nd O Rh Rh O Nd O O O O Nd O Rh Rh O Nd O O O O Nd O Rh Rh O Nd O O O O Nd O Rh Rh O Nd O O O O Nd O Rh Rh O Nd O O O O Nd O Rh Rh O Nd O O O O Nd O Rh Rh O Nd O O O O Nd O Rh Rh O Nd O O O O Nd O Rh Rh O Nd O O O O Nd O Rh Rh O Nd O O B Ta B B Ta B B Ta B B Ta B B Ta B B Ta B B Ta B B Ta B B Ta B B Ta B B Ta B B Ta B B Ta B B Ta B B Ta B B Ta B B Ta B B Ta B B Ta B B Ta B B Ta B B Ta B B Ta B B Ta B B Ta B B Ta B B Ta B B Ta B B Ta B B Ta B B Ta B B Ta B B Ta B B Ta B B Ta B B Ta B", "substrate_atoms": 160, "positions_from_the_learned_potential_A": [[-0.89, 11.51, 7.69], [-0.89, 7.91, 7.69], [0.07, 5.82, 8.27], [-3.02, 9.71, 8.51], [-2.5, 7.84, 8.81], [-2.5, 11.56, 8.81], [3.18, 5.82, 8.84], [-0.04, 9.71, 8.95], [1.02, 4.24, 9.88], [1.03, 7.4, 9.88], [-1.7, 11.33, 10.62], [-1.7, 8.09, 10.62], [2.53, 5.83, 11.23], [0.54, 1.94, 11.35], [-5.32, 7.77, 11.65], [0.02, 3.87, 11.65], [-0.53, 13.59, 11.84], [-2.57, 9.71, 12.12], [1.68, 4.29, 12.85], [1.68, 7.36, 12.85], [-0.99, 11.24, 13.48], [-0.99, 8.18, 13.48], [0.13, 5.83, 14.18], [-3.26, 9.71, 14.43], [-2.67, 7.77, 14.62], [2.67, 3.88, 14.62], [3.26, 5.83, 14.82], [-0.13, 9.71, 15.07], [0.99, 4.29, 15.76], [0.99, 7.36, 15.76], [-1.68, 11.24, 16.39], [-1.68, 8.18, 16.39], [2.54, 5.83, 17.09], [0.59, 1.94, 17.34], [0.0, 0.0, 17.53], [0.0, 3.88, 17.53], [-0.59, 13.6, 17.73], [-2.54, 9.71, 17.98], [1.68, 4.29, 18.68], [1.68, 7.36, 18.68], [-0.99, 11.24, 19.3], [-0.99, 8.18, 19.3], [0.13, 5.83, 20.0], [-3.26, 9.71, 20.25], [-2.67, 7.77, 20.44], [2.67, 3.88, 20.44], [3.26, 5.83, 20.64], [-0.13, 9.71, 20.89], [0.99, 4.29, 21.59], [0.99, 7.36, 21.59], [-1.68, 11.24, 22.21], [-1.68, 8.18, 22.21], [2.54, 5.83, 22.91], [0.59, 1.94, 23.16], [0.0, 0.0, 23.36], [0.0, 3.88, 23.36], [-0.59, 13.6, 23.55], [-2.54, 9.71, 23.8], [1.68, 4.29, 24.5], [1.68, 7.36, 24.5], [-0.98, 11.25, 25.12], [-0.96, 8.18, 25.13], [0.09, 5.83, 25.94], [-3.28, 9.71, 26.26], [-2.71, 7.77, 26.24], [2.62, 3.88, 26.25], [3.13, 5.85, 26.37], [-0.26, 9.74, 26.77], [1.05, 4.14, 27.45], [1.0, 7.58, 27.41], [-1.74, 11.35, 27.97], [-1.85, 8.13, 28.17], [2.47, 5.92, 28.66], [0.17, 1.96, 29.98], [5.09, 7.8, 29.37], [-0.32, 3.99, 29.64], [-0.47, 13.67, 28.9], [-2.87, 9.88, 29.25], [1.45, 4.9, 30.64], [1.48, 7.58, 30.24], [-0.89, 3.74, 7.69], [4.45, 7.91, 7.69], [0.07, 13.59, 8.27], [2.32, 9.71, 8.51], [2.85, 7.84, 8.81], [-2.5, 3.8, 8.81], [-2.16, 5.82, 8.84], [-0.04, 1.94, 8.95], [1.02, 12.01, 9.88], [-4.31, 7.4, 9.88], [-1.7, 3.56, 10.62], [3.65, 8.09, 10.62], [-2.82, 5.83, 11.23], [0.54, 9.71, 11.35], [0.02, 7.77, 11.65], [0.02, 11.64, 11.65], [-0.53, 5.82, 11.84], [2.77, 9.71, 12.12], [1.68, 12.06, 12.85], [-3.66, 7.36, 12.85], [-0.99, 3.48, 13.48], [4.36, 8.18, 13.48], [0.13, 13.6, 14.18], [2.08, 9.71, 14.43], [2.67, 7.77, 14.62], [-2.67, 3.88, 14.62], [-2.08, 5.83, 14.82], [-0.13, 1.94, 15.07], [0.99, 12.06, 15.76], [-4.36, 7.36, 15.76], [-1.68, 3.48, 16.39], [3.66, 8.18, 16.39], [-2.81, 5.83, 17.09], [0.59, 9.71, 17.34], [0.0, 7.77, 17.53], [0.0, 11.65, 17.53], [-0.59, 5.83, 17.73], [2.81, 9.71, 17.98], [1.68, 12.06, 18.68], [-3.66, 7.36, 18.68], [-0.99, 3.48, 19.3], [4.36, 8.18, 19.3], [0.13, 13.6, 20.0], [2.08, 9.71, 20.25], [2.67, 7.77, 20.44], [-2.67, 3.88, 20.44], [-2.08, 5.83, 20.64], [-0.13, 1.94, 20.89], [0.99, 12.06, 21.59], [-4.36, 7.36, 21.59], [-1.68, 3.48, 22.21], [3.66, 8.18, 22.21], [-2.81, 5.83, 22.91], [0.59, 9.71, 23.16], [0.0, 7.77, 23.36], [0.0, 11.65, 23.36], [-0.59, 5.83, 23.55], [2.81, 9.71, 23.8], [1.68, 12.06, 24.5], [-3.66, 7.36, 24.5], [-0.96, 3.49, 25.14], [4.37, 8.18, 25.14], [0.06, 13.53, 25.94], [2.04, 9.73, 26.22], [2.62, 7.81, 26.24], [2.66, 11.64, 26.29], [-2.19, 5.82, 26.47], [-0.23, 1.95, 26.79], [1.11, 11.82, 27.52], [-4.34, 7.48, 27.32], [-1.72, 3.45, 28.23], [3.5, 8.25, 28.14], [-3.0, 5.87, 28.7], [-0.4, 9.77, 30.04], [-0.47, 7.69, 29.67], [-0.43, 12.47, 30.51], [-0.62, 5.83, 28.98], [2.19, 9.76, 29.3], [2.29, 12.1, 30.86], [-3.89, 7.54, 30.46], [-3.51, 9.83, 42.71], [-0.54, 2.26, 42.32], [1.48, 3.74, 42.38], [2.42, 4.42, 40.71], [-3.56, 9.79, 40.34], [-1.55, 11.25, 40.02], [0.3, 2.89, 38.65], [2.31, 4.35, 38.3], [-3.69, 9.7, 37.96], [-2.76, 10.38, 36.59], [0.14, 2.77, 36.25], [2.15, 4.25, 35.91], [0.4, 1.02, 34.47], [-2.87, 10.29, 34.25], [-0.0, 2.63, 33.85], [0.92, 3.26, 32.52], [0.29, 0.93, 31.8], [-3.02, 10.17, 31.97], [0.05, 4.65, 42.71], [-2.32, 4.85, 42.32], [-0.3, 6.33, 42.38], [0.63, 7.01, 40.71], [0.0, 4.61, 40.34], [2.02, 6.07, 40.02], [-1.48, 5.47, 38.65], [0.53, 6.94, 38.3], [-0.13, 4.52, 37.96], [0.8, 5.2, 36.59], [-1.65, 5.36, 36.22], [0.37, 6.83, 35.9], [-1.35, 3.63, 34.51], [0.65, 5.1, 34.17], [-1.77, 5.27, 33.78], [-0.8, 5.95, 32.37], [-1.46, 3.51, 32.14], [0.47, 4.81, 31.7], [-0.84, 13.71, 42.71], [2.14, 6.15, 42.32], [4.15, 7.62, 42.38], [-0.26, 0.53, 40.71], [-0.89, 13.67, 40.34], [-4.22, 7.36, 40.02], [2.97, 6.77, 38.65], [4.99, 8.24, 38.3], [-1.02, 13.58, 37.96], [-0.09, 14.26, 36.59], [2.81, 6.67, 36.25], [4.83, 8.12, 35.89], [3.08, 4.94, 34.53], [-0.26, 14.15, 34.18], [2.64, 6.57, 33.83], [3.56, 7.28, 32.41], [2.91, 4.72, 32.21], [-0.48, 14.05, 31.87], [-1.73, 7.24, 42.71], [-4.1, 7.44, 42.32], [-2.08, 8.92, 42.38], [-1.15, 9.6, 40.71], [-1.78, 7.2, 40.34], [0.23, 8.66, 40.02], [-3.26, 8.06, 38.65], [-1.25, 9.53, 38.3], [-1.91, 7.11, 37.96], [-0.98, 7.79, 36.59], [-3.42, 7.96, 36.24], [-1.4, 9.41, 35.91], [-3.14, 6.24, 34.49], [-1.11, 7.68, 34.17], [-3.57, 7.89, 33.79], [-2.54, 8.57, 32.43], [-3.31, 6.26, 32.15], [-1.28, 7.52, 31.67], [2.72, 8.53, 42.71], [0.35, 8.74, 42.32], [2.37, 10.21, 42.38], [-2.04, 3.12, 40.71], [2.67, 8.49, 40.34], [-0.66, 2.19, 40.02], [1.19, 9.36, 38.65], [3.2, 10.83, 38.3], [2.54, 8.4, 37.96], [3.48, 9.08, 36.59], [1.03, 9.25, 36.25], [3.05, 10.72, 35.9], [1.3, 7.53, 34.54], [3.31, 8.99, 34.21], [0.87, 9.18, 33.82], [1.81, 9.85, 32.39], [1.18, 7.53, 32.14], [3.25, 8.98, 31.91], [0.94, 11.12, 42.71], [-1.43, 11.33, 42.32], [0.59, 12.8, 42.38], [-3.82, 5.71, 40.71], [0.89, 11.08, 40.34], [-2.44, 4.78, 40.02], [-0.59, 11.95, 38.65], [1.42, 13.42, 38.3], [0.76, 10.99, 37.96], [1.7, 11.67, 36.59], [-0.76, 11.83, 36.25], [1.27, 13.32, 35.89], [-0.47, 10.09, 34.52], [1.56, 11.6, 34.18], [-0.89, 11.71, 33.87], [0.04, 12.44, 32.56], [-0.62, 10.05, 32.02], [1.34, 11.49, 31.8]], "relaxed_positions_A": [[-0.89, 11.51, 7.69], [-0.89, 7.91, 7.69], [0.07, 5.82, 8.27], [-3.02, 9.71, 8.51], [-2.5, 7.84, 8.81], [-2.5, 11.56, 8.81], [3.18, 5.82, 8.84], [-0.04, 9.71, 8.95], [1.02, 4.24, 9.88], [1.03, 7.4, 9.88], [-1.7, 11.33, 10.62], [-1.7, 8.09, 10.62], [2.53, 5.83, 11.23], [0.54, 1.94, 11.35], [-5.32, 7.77, 11.65], [0.02, 3.87, 11.65], [-0.53, 13.59, 11.84], [-2.57, 9.71, 12.12], [1.68, 4.29, 12.85], [1.68, 7.36, 12.85], [-0.99, 11.24, 13.48], [-0.99, 8.18, 13.48], [0.13, 5.83, 14.18], [-3.26, 9.71, 14.43], [-2.67, 7.77, 14.62], [2.67, 3.88, 14.62], [3.26, 5.83, 14.82], [-0.13, 9.71, 15.07], [0.99, 4.29, 15.76], [0.99, 7.36, 15.76], [-1.68, 11.24, 16.39], [-1.68, 8.18, 16.39], [2.54, 5.83, 17.09], [0.59, 1.94, 17.34], [0.0, 0.0, 17.53], [0.0, 3.88, 17.53], [-0.59, 13.6, 17.73], [-2.54, 9.71, 17.98], [1.68, 4.29, 18.68], [1.68, 7.36, 18.68], [-0.99, 11.24, 19.3], [-0.99, 8.18, 19.3], [0.13, 5.83, 20.0], [-3.26, 9.71, 20.25], [-2.67, 7.77, 20.44], [2.67, 3.88, 20.44], [3.26, 5.83, 20.64], [-0.13, 9.71, 20.89], [0.99, 4.29, 21.59], [0.99, 7.36, 21.59], [-1.68, 11.24, 22.21], [-1.68, 8.18, 22.21], [2.54, 5.83, 22.91], [0.59, 1.94, 23.16], [0.0, 0.0, 23.36], [0.0, 3.88, 23.36], [-0.59, 13.6, 23.55], [-2.54, 9.71, 23.8], [1.68, 4.29, 24.5], [1.68, 7.36, 24.5], [-0.97, 11.23, 25.11], [-0.97, 8.21, 25.11], [0.11, 5.84, 25.88], [-3.3, 9.7, 26.2], [-2.7, 7.76, 26.21], [2.62, 3.87, 26.22], [3.16, 5.84, 26.31], [-0.25, 9.74, 26.76], [1.03, 4.19, 27.39], [0.99, 7.55, 27.38], [-1.72, 11.33, 27.93], [-1.79, 8.14, 28.07], [2.52, 5.89, 28.57], [0.32, 1.9, 29.79], [5.17, 7.73, 29.25], [-0.19, 3.95, 29.45], [-0.49, 13.62, 28.77], [-2.75, 9.83, 29.21], [1.49, 4.84, 30.47], [1.55, 7.5, 30.11], [-0.89, 3.74, 7.69], [4.45, 7.91, 7.69], [0.07, 13.59, 8.27], [2.32, 9.71, 8.51], [2.85, 7.84, 8.81], [-2.5, 3.8, 8.81], [-2.16, 5.82, 8.84], [-0.04, 1.94, 8.95], [1.02, 12.01, 9.88], [-4.31, 7.4, 9.88], [-1.7, 3.56, 10.62], [3.65, 8.09, 10.62], [-2.82, 5.83, 11.23], [0.54, 9.71, 11.35], [0.02, 7.77, 11.65], [0.02, 11.64, 11.65], [-0.53, 5.82, 11.84], [2.77, 9.71, 12.12], [1.68, 12.06, 12.85], [-3.66, 7.36, 12.85], [-0.99, 3.48, 13.48], [4.36, 8.18, 13.48], [0.13, 13.6, 14.18], [2.08, 9.71, 14.43], [2.67, 7.77, 14.62], [-2.67, 3.88, 14.62], [-2.08, 5.83, 14.82], [-0.13, 1.94, 15.07], [0.99, 12.06, 15.76], [-4.36, 7.36, 15.76], [-1.68, 3.48, 16.39], [3.66, 8.18, 16.39], [-2.81, 5.83, 17.09], [0.59, 9.71, 17.34], [0.0, 7.77, 17.53], [0.0, 11.65, 17.53], [-0.59, 5.83, 17.73], [2.81, 9.71, 17.98], [1.68, 12.06, 18.68], [-3.66, 7.36, 18.68], [-0.99, 3.48, 19.3], [4.36, 8.18, 19.3], [0.13, 13.6, 20.0], [2.08, 9.71, 20.25], [2.67, 7.77, 20.44], [-2.67, 3.88, 20.44], [-2.08, 5.83, 20.64], [-0.13, 1.94, 20.89], [0.99, 12.06, 21.59], [-4.36, 7.36, 21.59], [-1.68, 3.48, 22.21], [3.66, 8.18, 22.21], [-2.81, 5.83, 22.91], [0.59, 9.71, 23.16], [0.0, 7.77, 23.36], [0.0, 11.65, 23.36], [-0.59, 5.83, 23.55], [2.81, 9.71, 23.8], [1.68, 12.06, 24.5], [-3.66, 7.36, 24.5], [-0.96, 3.45, 25.11], [4.35, 8.21, 25.11], [0.08, 13.51, 25.89], [2.03, 9.72, 26.18], [2.63, 7.8, 26.22], [2.67, 11.62, 26.26], [-2.15, 5.81, 26.4], [-0.22, 1.94, 26.75], [1.11, 11.82, 27.48], [-4.35, 7.43, 27.28], [-1.7, 3.39, 28.13], [3.54, 8.22, 28.07], [-2.97, 5.82, 28.59], [-0.27, 9.76, 29.85], [-0.37, 7.66, 29.52], [-0.3, 12.4, 30.34], [-0.65, 5.79, 28.93], [2.21, 9.71, 29.21], [2.38, 12.15, 30.73], [-3.78, 7.46, 30.33], [-3.42, 9.88, 42.58], [-0.44, 2.31, 42.19], [1.57, 3.79, 42.24], [2.51, 4.47, 40.57], [-3.47, 9.84, 40.2], [-1.46, 11.3, 39.89], [0.39, 2.94, 38.51], [2.4, 4.4, 38.17], [-3.6, 9.75, 37.82], [-2.67, 10.43, 36.45], [0.25, 2.82, 36.12], [2.25, 4.31, 35.78], [0.51, 1.05, 34.34], [-2.75, 10.33, 34.13], [0.11, 2.68, 33.74], [1.01, 3.26, 32.38], [0.35, 0.92, 31.63], [-2.92, 10.18, 31.86], [0.14, 4.7, 42.58], [-2.23, 4.9, 42.19], [-0.21, 6.38, 42.24], [0.73, 7.06, 40.57], [0.09, 4.66, 40.2], [2.11, 6.12, 39.89], [-1.39, 5.53, 38.51], [0.62, 6.99, 38.17], [-0.04, 4.57, 37.82], [0.9, 5.25, 36.45], [-1.54, 5.41, 36.11], [0.48, 6.89, 35.77], [-1.25, 3.66, 34.38], [0.73, 5.11, 34.04], [-1.66, 5.3, 33.65], [-0.7, 5.97, 32.22], [-1.34, 3.57, 32.02], [0.59, 4.84, 31.57], [-0.75, 13.76, 42.58], [2.23, 6.2, 42.19], [4.24, 7.67, 42.24], [-0.17, 0.58, 40.57], [-0.8, 13.72, 40.2], [-4.13, 7.42, 39.89], [3.06, 6.82, 38.51], [5.08, 8.29, 38.17], [-0.93, 13.64, 37.82], [0.01, 14.32, 36.45], [2.93, 6.72, 36.13], [4.94, 8.18, 35.76], [3.18, 4.97, 34.41], [-0.16, 14.15, 34.04], [2.75, 6.6, 33.71], [3.65, 7.29, 32.23], [3.03, 4.79, 32.11], [-0.43, 14.04, 31.64], [-1.64, 7.29, 42.58], [-4.01, 7.49, 42.19], [-1.99, 8.97, 42.24], [-1.06, 9.65, 40.57], [-1.69, 7.25, 40.2], [0.32, 8.71, 39.89], [-3.17, 8.12, 38.51], [-1.16, 9.58, 38.17], [-1.82, 7.16, 37.82], [-0.89, 7.84, 36.45], [-3.31, 8.0, 36.12], [-1.28, 9.46, 35.78], [-3.04, 6.28, 34.37], [-1.01, 7.69, 34.03], [-3.49, 7.92, 33.66], [-2.45, 8.59, 32.31], [-3.12, 6.28, 32.05], [-1.18, 7.54, 31.55], [2.81, 8.58, 42.58], [0.45, 8.79, 42.19], [2.46, 10.26, 42.24], [-1.95, 3.17, 40.57], [2.76, 8.54, 40.2], [-0.57, 2.24, 39.89], [1.28, 9.41, 38.51], [3.3, 10.88, 38.17], [2.63, 8.46, 37.82], [3.57, 9.14, 36.45], [1.17, 9.34, 36.12], [3.16, 10.77, 35.78], [1.42, 7.56, 34.41], [3.44, 9.04, 34.09], [0.99, 9.21, 33.7], [1.91, 9.88, 32.22], [1.31, 7.54, 32.04], [3.34, 9.0, 31.76], [1.03, 11.17, 42.58], [-1.34, 11.38, 42.19], [0.68, 12.85, 42.24], [-3.73, 5.76, 40.57], [0.98, 11.13, 40.2], [-2.35, 4.83, 39.89], [-0.5, 12.0, 38.51], [1.51, 13.47, 38.17], [0.85, 11.05, 37.82], [1.79, 11.73, 36.45], [-0.67, 11.86, 36.12], [1.36, 13.36, 35.75], [-0.36, 10.12, 34.39], [1.65, 11.65, 34.03], [-0.8, 11.74, 33.72], [0.13, 12.48, 32.39], [-0.5, 10.03, 31.9], [1.39, 11.51, 31.6]], "largest_force_eV_per_A": 0.076}, "notes_on_the_results": {"warnings": ["Alone, the slab of NdRhO₃ has states deep in its gap, as a face that isn't fully reconstructed does. Its bare levels, the dipole and the work may therefore be far from a real surface's, and so may the line-up where the crystals hardly bond.", "The joined cell has rearranged, moving an atom of Rh in NdRhO₃ by 1.4 Å, and another search could end elsewhere.", "The crystals have begun to react or mix, and the values include that. These atoms have lost at least half of their shortest bonds to their own crystal, and are bonded to the other: 1 Rh of NdRhO₃ (from O to B) and 1 O of NdRhO₃ (from Rh to B)."]}, "run_times": ["structure search with the learned potential PET-MAD and D3 (268 atoms): 651 s on 16 vCPUs (AMD EPYC).", "r²SCAN+rVV10 potentials and edges of a bulk crystal in our DFT code (20 atoms): 7 s on 16 vCPUs (AMD EPYC).", "HSE06 band edges of a bulk crystal in our DFT code (20 atoms): 101 s on 60 vCPUs (Intel Xeon).", "r²SCAN+rVV10 relaxation of a slab in our DFT code, 5 runs (108 to 268 atoms): 90 to 1,359 s each on 16 vCPUs (AMD EPYC).", "r²SCAN+rVV10 single point of a slab in our DFT code, 2 runs (268 atoms): 436 to 464 s each on 60 vCPUs (Intel Xeon).", "r²SCAN+rVV10 single point of a slab in our DFT code, 3 runs (108 to 160 atoms): 100 to 619 s each on 16 vCPUs (AMD EPYC, Intel Xeon)."]}